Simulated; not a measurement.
{"formula": "LuThPd2", "space_group": "Amm2", "property": "plasma frequency and Fermi velocity", "method": {"name": "r²SCAN", "program": "The DFT code and BoltzTraP2 26.3.1", "known_error": "In our tests on 28 metals, its plasma frequencies missed the measured ones by 13% in the median and were mostly too high, most of all in the magnets Fe and FeSn, at 1.7 and 2.6 times the measured."}, "notes": ["BoltzTraP2 interpolated the bands from 392 irreducible k-points. The sums over the Fermi surface are at 300 K, without spin–orbit coupling. The plasma frequency is Drude's, unscreened. All electrons are taken to have one mean free path λ, which isn't calculated. Correlations that make electrons heavier are left out."], "structure": {"cell": {"a": 4.568, "b": 3.752, "c": 10.612}, "sites": [["Lu", "2a", 0, 0, 0], ["Th", "2b", 0.5, 0, 0.2747], ["Pd", "2a", 0, 0, 0.7234], ["Pd", "2b", 0.5, 0, 0.5473]], "relaxed_in": "r²SCAN", "starting_structure": "a guess, made by putting other elements into another crystal's structure, and relaxing or resizing it with learned potentials"}, "values": {"plasma_frequency_eV": 4.11, "rms_fermi_velocity_1e5_m_per_s": 4.34, "resistivity_times_mean_free_path_1e-16_ohm_m2": 13.9, "lowest_plasma_frequency_eV": 3.52, "highest_plasma_frequency_eV": 4.6, "resistivity_times_mean_free_path_along_best_axis_1e-16_ohm_m2": 11.1, "resistivity_times_mean_free_path_along_worst_axis_1e-16_ohm_m2": 17.9}, "ground_state": {"method": "r²SCAN", "program": "dft", "energy_above_hull_meV_per_atom": 0, "magnetic_order": "none"}, "notes_on_the_results": {"notes": ["The plasma frequency is 4.60 eV along a, 4.13 along b and 3.52 along c, with a root mean square of 4.11. On their own k-mesh, these sums have 0.78 states per eV and atom at the Fermi level.", "The resistivity times λ is 11.1 × 10⁻¹⁶ Ω m² along a, 14.1 along b and 17.9 along c, with a harmonic mean of 13.9."]}, "run_times": {"this_property": ["r²SCAN single point with band energies, 3 runs (4 atoms, 480 k-points): from 33 s (bands at 136 k-points) to 56 s (bands at 320 k-points) on 4 vCPUs (Intel Xeon), summing to 2.2 min.", "BoltzTraP2, band interpolation and Boltzmann transport, 2 runs (4 atoms, 3 bands): 4 s (136 irreducible k-points) and 5 s (392 irreducible k-points) on 4 vCPUs (Intel Xeon).", "Together these used 9.3 vCPU-minutes."]}}